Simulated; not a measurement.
{"series": "Ordered monolayers: R–SH → RS* + ½ H₂; bare Al(111); 4.84 molecules per nm²", "what_changes": "the tail", "about": "These values are gathered from the members' own records, and the series may have further members that aren't given here. A pair of members is compared in the methods that have both. The methods disagree on it if two put it in opposite orders, each by more than any stated margin, and it's otherwise too close to tell if one is within that margin. Signs are counted likewise. A percentage is null where the mean size is within the margin. Agreement between methods doesn't show that they're right.", "quantities": [{"quantity": "the energy of the equation, per molecule, in eV", "methods_and_checks": ["Plane-wave PAW DFT in VASP 6.6.1, at 0 K with no vibrations. rev-vdW-DF2 relaxed the structures, and r²SCAN+rVV10, optB88-vdW and BEEF-vdW are single points on those. This slab is thin: in single points with six more planes, three layers bound 0.05 to 0.14 eV (3 to 4%) more weakly, and their changes of work function were up to 0.1 eV (8%) more negative. These calculations missed our marks against measured monolayers, as their changes of work function are off by 69 to 87%, mostly too negative, and their energies are unchecked. A second, harder search of 55 random layers found a packing over 0.1 eV lower for 3 of them, by up to 0.3 eV (16%). It moved their changes of work function, which depend strongly on the packing, by about 0.14 eV (12%) on average, and by up to 1.6 eV."], "members": [{"member": "R = ethyl", "rev-vdW-DF2": -1.27, "r²SCAN+rVV10": -1.22, "optB88-vdW": -1.36, "BEEF-vdW": -1.06}, {"member": "R = butyl", "rev-vdW-DF2": -1.42, "r²SCAN+rVV10": -1.37, "optB88-vdW": -1.57, "BEEF-vdW": -1.16}, {"member": "R = phenyl", "rev-vdW-DF2": -1.3, "r²SCAN+rVV10": -1.29, "optB88-vdW": -1.45, "BEEF-vdW": -0.95}, {"member": "R = benzyl", "rev-vdW-DF2": -1.54, "r²SCAN+rVV10": -1.52, "optB88-vdW": -1.73, "BEEF-vdW": -1.2}, {"member": "R = octyl", "rev-vdW-DF2": -1.75, "r²SCAN+rVV10": -1.67, "optB88-vdW": -2.05, "BEEF-vdW": -1.39}, {"member": "R = 11-aminoundecyl", "rev-vdW-DF2": -2.11, "r²SCAN+rVV10": -2.04, "optB88-vdW": -2.55, "BEEF-vdW": -1.65}, {"member": "R = 11-hydroxyundecyl", "rev-vdW-DF2": -2.09, "r²SCAN+rVV10": -2.02, "optB88-vdW": -2.52, "BEEF-vdW": -1.61}, {"member": "R = undec-10-enyl", "rev-vdW-DF2": -1.95, "r²SCAN+rVV10": -1.89, "optB88-vdW": -2.35, "BEEF-vdW": -1.54}, {"member": "R = undecyl", "rev-vdW-DF2": -1.99, "r²SCAN+rVV10": -1.91, "optB88-vdW": -2.42, "BEEF-vdW": -1.55}, {"member": "R = 12,12,12-trifluorododecyl", "rev-vdW-DF2": -2.08, "r²SCAN+rVV10": -2.09, "optB88-vdW": -2.56, "BEEF-vdW": -1.62}, {"member": "R = biphenyl-4-yl", "rev-vdW-DF2": -1.65, "r²SCAN+rVV10": -1.68, "optB88-vdW": -1.94, "BEEF-vdW": -1.13}, {"member": "R = dodecyl", "rev-vdW-DF2": -2.08, "r²SCAN+rVV10": -2.02, "optB88-vdW": -2.53, "BEEF-vdW": -1.6}, {"member": "R = octadecyl", "rev-vdW-DF2": -2.58, "r²SCAN+rVV10": -2.53, "optB88-vdW": -3.25, "BEEF-vdW": -1.94}], "agreement": {"margin": 0.1, "all methods": {"on_each_member's_sign": {"agree": 13, "disagree": 0}, "on_each_pair's_order": {"agree": 56, "disagree": 0, "too_close_to_tell": 22}}, "r²SCAN+rVV10 against rev-vdW-DF2": {"on_each_member's_sign": {"agree": 13, "disagree": 0}, "on_each_pair's_order": {"agree": 65, "disagree": 0, "too_close_to_tell": 13}, "mean_difference": 0.0431, "mean_absolute_difference_as_percent_of_the_mean_size": 2.7, "mean_absolute_difference_in_changes_between_members_as_percent_of_their_mean_size": 8.8}, "optB88-vdW against rev-vdW-DF2": {"on_each_member's_sign": {"agree": 13, "disagree": 0}, "on_each_pair's_order": {"agree": 66, "disagree": 0, "too_close_to_tell": 12}, "mean_difference": -0.344, "mean_absolute_difference_as_percent_of_the_mean_size": 18.8, "mean_absolute_difference_in_changes_between_members_as_percent_of_their_mean_size": 43.3}, "BEEF-vdW against rev-vdW-DF2": {"on_each_member's_sign": {"agree": 13, "disagree": 0}, "on_each_pair's_order": {"agree": 57, "disagree": 0, "too_close_to_tell": 21}, "mean_difference": 0.416, "mean_absolute_difference_as_percent_of_the_mean_size": 22.7, "mean_absolute_difference_in_changes_between_members_as_percent_of_their_mean_size": 29.3}}}, {"quantity": "the change of work function, in eV", "methods_and_checks": ["Plane-wave PAW DFT in VASP 6.6.1, at 0 K with no vibrations. rev-vdW-DF2 relaxed the structures, and r²SCAN+rVV10, optB88-vdW and BEEF-vdW are single points on those. This slab is thin: in single points with six more planes, three layers bound 0.05 to 0.14 eV (3 to 4%) more weakly, and their changes of work function were up to 0.1 eV (8%) more negative. These calculations missed our marks against measured monolayers, as their changes of work function are off by 69 to 87%, mostly too negative, and their energies are unchecked. A second, harder search of 55 random layers found a packing over 0.1 eV lower for 3 of them, by up to 0.3 eV (16%). It moved their changes of work function, which depend strongly on the packing, by about 0.14 eV (12%) on average, and by up to 1.6 eV."], "members": [{"member": "R = ethyl", "rev-vdW-DF2": -0.94, "r²SCAN+rVV10": -1.04, "optB88-vdW": -0.88, "BEEF-vdW": -0.86}, {"member": "R = butyl", "rev-vdW-DF2": -0.97, "r²SCAN+rVV10": -1.05, "optB88-vdW": -0.91, "BEEF-vdW": -0.89}, {"member": "R = phenyl", "rev-vdW-DF2": -0.81, "r²SCAN+rVV10": -0.91, "optB88-vdW": -0.74, "BEEF-vdW": -0.73}, {"member": "R = benzyl", "rev-vdW-DF2": -0.76, "r²SCAN+rVV10": -0.85, "optB88-vdW": -0.7, "BEEF-vdW": -0.7}, {"member": "R = octyl", "rev-vdW-DF2": -0.86, "r²SCAN+rVV10": -0.95, "optB88-vdW": -0.8, "BEEF-vdW": -0.79}, {"member": "R = 11-aminoundecyl", "rev-vdW-DF2": -1.31, "r²SCAN+rVV10": -1.43, "optB88-vdW": -1.25, "BEEF-vdW": -1.22}, {"member": "R = 11-hydroxyundecyl", "rev-vdW-DF2": -0.71, "r²SCAN+rVV10": -0.82, "optB88-vdW": -0.64, "BEEF-vdW": -0.63}, {"member": "R = undec-10-enyl", "rev-vdW-DF2": -0.64, "r²SCAN+rVV10": -0.72, "optB88-vdW": -0.59, "BEEF-vdW": -0.56}, {"member": "R = undecyl", "rev-vdW-DF2": -0.92, "r²SCAN+rVV10": -1.01, "optB88-vdW": -0.86, "BEEF-vdW": -0.86}, {"member": "R = 12,12,12-trifluorododecyl", "rev-vdW-DF2": 0.61, "r²SCAN+rVV10": 0.52, "optB88-vdW": 0.68, "BEEF-vdW": 0.7}, {"member": "R = biphenyl-4-yl", "rev-vdW-DF2": -0.73, "r²SCAN+rVV10": -0.83, "optB88-vdW": -0.66, "BEEF-vdW": -0.65}, {"member": "R = dodecyl", "rev-vdW-DF2": -0.85, "r²SCAN+rVV10": -0.94, "optB88-vdW": -0.79, "BEEF-vdW": -0.77}, {"member": "R = octadecyl", "rev-vdW-DF2": -0.84, "r²SCAN+rVV10": -0.93, "optB88-vdW": -0.78, "BEEF-vdW": -0.76}], "agreement": {"margin": 0.3, "all methods": {"on_each_member's_sign": {"agree": 13, "disagree": 0}, "on_each_pair's_order": {"agree": 24, "disagree": 0, "too_close_to_tell": 54}}, "r²SCAN+rVV10 against rev-vdW-DF2": {"on_each_member's_sign": {"agree": 13, "disagree": 0}, "on_each_pair's_order": {"agree": 24, "disagree": 0, "too_close_to_tell": 54}, "mean_difference": -0.0946, "mean_absolute_difference_as_percent_of_the_mean_size": 11.2, "mean_absolute_difference_in_changes_between_members_as_percent_of_their_mean_size": 3.2}, "optB88-vdW against rev-vdW-DF2": {"on_each_member's_sign": {"agree": 13, "disagree": 0}, "on_each_pair's_order": {"agree": 24, "disagree": 0, "too_close_to_tell": 54}, "mean_difference": 0.0623, "mean_absolute_difference_as_percent_of_the_mean_size": 7.4, "mean_absolute_difference_in_changes_between_members_as_percent_of_their_mean_size": 1.6}, "BEEF-vdW against rev-vdW-DF2": {"on_each_member's_sign": {"agree": 13, "disagree": 0}, "on_each_pair's_order": {"agree": 24, "disagree": 0, "too_close_to_tell": 54}, "mean_difference": 0.0777, "mean_absolute_difference_as_percent_of_the_mean_size": 9.2, "mean_absolute_difference_in_changes_between_members_as_percent_of_their_mean_size": 2.5}}}]}